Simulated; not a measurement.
{"property": "local vibrational modes of a defect", "host": "α-Al₂O₃", "formula": "Al2O3", "defect": "Si on a site of Al", "symbol": "Si_Al", "charge": "-1", "space_group_of_the_host": "R-3c", "series": ["Local modes of an atom on a site of Al in α-Al₂O₃", "Local modes of Si_Al in α-Al₂O₃, by charge", "Local modes of Si_Al(-1) across hosts"], "method": "Every value is calculated by DFT, and not measured, in the plane-wave PAW program VASP 6.6.1, and is in the meta-GGA r²SCAN unless it's under another method's name. The cell has 80 sites, on the lattice of r²SCAN in our DFT code, with one mean-value k-point, a cutoff of 500 eV and the PAW files Al, O_GW_new and Si. Its charge has a uniform background, and its forces no correction for that. Each run began with a rough one in PBEsol, from neutral atoms, whose mismatch in charge can set off a BRMIX warning there. The form and spin that it starts from were the lowest at this charge in HSE06, in a search of many sites, shapes and spins in our DFT code, on an earlier build, in which this charge is stable for some Fermi levels. That leaves out states whose carrier spreads into the host's bands. Such a search misses a lower form in about 4% of cases. r²SCAN relaxed that start, and moved the light atom (Si#1) by ±0.02 Å along three axes. The other force constants began as the perfect supercell's in r²SCAN, with guessed springs for new bonds. Those that a local mode needs were then calculated, by further moves along it, until at least 95% of it lay along calculated moves. That analysis is by our own code. To compare methods, the screened hybrid HSE06 and the GGAs PBEsol and RPBE were each set to relax the defect in that cell, and to move one light atom there along its stiffest axis. All keep that one lattice. Each method's own would change its values. There is no dispersion term, spin–orbit coupling, temperature or zero-point expansion of the lattice.", "lab_check": "For modes of heavier atoms, r²SCAN passed a check against 45 measured lines in semiconductors, with none in an oxide. It found no mode for one. Its harmonic values of the rest were 2.0% off on average and 9% at worst, and its changes between defects in one host were 8% off, with the right sign in 269 of the 270 that were over 3%. HSE06 was about 2% off, and PBEsol and RPBE 3 to 4% too low. Over both H and heavier atoms, 45 isotope shifts were 4.6% off. Most of the measured lines were read in abstracts, reviews and tables, and no mode in a gap of the host's bands was among them.", "known_error": "In 95 defects in oxides, nitrides and other crystals with wide gaps, a cell of about twice this size changed local modes by 0.5% on average and 2.6% at most, but for one that relaxed otherwise. A 2×2×2 k-mesh changed those of about 120 defects by 0.2% on average and 3% at most. Harder PAW files at 950 eV changed 115 defects' modes by 0.5% on average and 7% at most. Moving every atom changed three defects' by at most 0.2%. A mode near a band's edge can count as local in one cell and not in another, and one can be missed if it's weakly localised, above all in a gap, or if it lies mostly on a displaced neighbour. Under 1,000 cm⁻¹ HSE06's values, which come from its forces, are now and then rough. ", "definitions": "A local mode here lies outside the perfect crystal's phonon bands (over 1% above their top, or in a gap and 2.5% clear of them), and has at least 30% of its kinetic energy on the light atoms and their neighbours. The defect's other atoms may have modes of their own, which are given apart, and only where they were calculated and lie over 2% above the bands. The point group is that of the atoms within about 3 Å of the defect, to 0.05 Å. Modes that it makes degenerate are given as one, at their mean, since the cell's shape and its k-points can split them, and can lower the point group too. Wavenumbers are harmonic unless they're called anharmonic, and are for each element's commonest isotope. Whether a mode shows in infrared absorption or Raman scattering isn't calculated. A light atom's force constants and own wavenumbers are with every other atom held, along its three principal axes, and aren't lines of a spectrum. Its quartiles are those of the wavenumbers among which its kinetic energy along that axis is shared once all atoms move. Inside the host's bands these are rough, since they rest mostly on the perfect crystal's force constants, and are no sharp lines. A small v is a vacancy.", "structure_in_r²SCAN": {"shape": "One Si lies between the sites, with 3 O at 1.72 Å. A 6-fold site of Al is empty, 1.34 Å from the Si.", "point_group": "C3", "atoms_Å": {"Si#1": "0.000 0.000 0.000", "O#2": "-0.756 1.460 -0.496", "O#3": "-0.886 -1.384 -0.496", "O#4": "1.643 -0.076 -0.495"}, "largest_force_left_eV/Å": 0.006}, "electrons_in_r²SCAN": {"net_spin_μB": 0, "least_gap_within_one_spin_at_the_k_point_eV": 3.95, "energies_of_other_net_spins_above_it_unrelaxed_eV": {"2 μB": 4.07}}, "top_of_the_host's_phonon_bands_in_r²SCAN": "877 cm⁻¹, from the force constants of a perfect cell of 190 sites. Those lack the long-range field of the longest longitudinal optical waves, which may lie higher, or in a gap. Without that field a gap among the optical bands can also close, and a mode in it then isn't listed.", "local_modes": "In r²SCAN none was found about Si#1, whose motion is shared among the host's own modes, or only weakly localised.", "light_atoms_in_r²SCAN": [{"atom": "Si#1", "neighbours_Å": {"O#3": 1.717, "O#2": 1.717, "O#4": 1.718}, "principal_axes": [{"axis": "-0.23 0.97 0.00", "force_constant_eV/Å²": 32.3, "own_wavenumber_cm⁻¹": 560, "quartiles_cm⁻¹": [330, 460, 730]}, {"axis": "0.97 0.23 0.00", "force_constant_eV/Å²": 32.3, "own_wavenumber_cm⁻¹": 560, "quartiles_cm⁻¹": [330, 460, 730]}, {"axis": "0.00 0.00 1.00", "force_constant_eV/Å²": 25.2, "own_wavenumber_cm⁻¹": 495, "quartiles_cm⁻¹": [260, 370, 620]}]}], "own_wavenumber_of_Si#1_along_its_stiffest_axis": {"by_method_cm⁻¹": {"r²SCAN": 560, "HSE06": 566, "PBEsol": 533, "RPBE": 540}, "methods'_range_as_%_of_their_mean": 5.9}, "bonds_by_method_Å": {"mean from Si#1 to O#3, O#2 and O#4": {"r²SCAN": 1.717, "HSE06": 1.712, "PBEsol": 1.733, "RPBE": 1.73}}, "host_crystal": {"primitive_cell_Å": ["-4.7596 0.0000 0.0000", "2.3798 -4.1219 0.0000", "-2.3798 1.3740 4.3321"], "supercell_matrices": {"80 sites": [[-2, -2, 0], [-2, 0, 0], [0, 0, -2]]}}, "run_times": ["r²SCAN relaxation, force constants and local modes, in VASP, in the small cell (80 atoms): 693 s on 16 vCPUs (Intel Xeon).", "HSE06 relaxation and displacements, in VASP, in the small cell (80 atoms): 1,034 s on 16 vCPUs (AMD EPYC).", "PBEsol relaxation and displacements, in VASP, in the small cell (80 atoms): 301 s on 16 vCPUs (AMD EPYC).", "RPBE relaxation and displacements, in VASP, in the small cell (80 atoms): 206 s on 16 vCPUs (AMD EPYC).", "r²SCAN single point at another spin, in VASP, in the small cell (80 atoms): 134 s on 16 vCPUs (AMD EPYC)."]}